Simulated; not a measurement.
{"series": "The 180° wall on (10-10), the zigzag inversion boundary IDB*, in bulk BN that is strained across its polar axis", "what_changes": "the biaxial strain", "about": "These values are gathered from the members' own records, and the series may have further members that aren't given here. A pair of members is compared in the methods that have both. The methods disagree on it if two put it in opposite orders, each by more than any stated margin, and it's otherwise too close to tell if one is within that margin. Signs are counted likewise. A percentage is null where the mean size is within the margin. Agreement between methods doesn't show that they're right.", "quantities": [{"quantity": "the wall's energy, in mJ/m²", "methods_and_checks": ["Plane-wave PAW DFT at 0 K in the DFT code. r²SCAN+rVV10, r²SCAN and PBEsol each have their own structures, and the LDA and HSE06 are single points on the first's, scaled to their own lattices. No directly measured wall energy was found to check these against."], "members": [{"member": "−4%", "r²SCAN+rVV10": 982.2, "r²SCAN": 955.1, "PBEsol": 980.4, "LDA": 1038.6, "HSE06": 983.2}, {"member": "−2%", "r²SCAN+rVV10": 908.7, "r²SCAN": 883.6, "PBEsol": 902.2, "LDA": 955.4, "HSE06": 905.5}, {"member": "0%", "r²SCAN+rVV10": 835.9, "r²SCAN": 812.7, "PBEsol": 825.3, "LDA": 874.9, "HSE06": 827.6}, {"member": "+2%", "r²SCAN+rVV10": 765.3, "r²SCAN": 743.9, "PBEsol": 751.0, "LDA": 797.3, "HSE06": 753.3}, {"member": "+4%", "r²SCAN+rVV10": 697.3, "r²SCAN": 677.2, "PBEsol": 680.6, "LDA": 723.3, "HSE06": 682.9}], "agreement": {"margin": 2.0, "all methods": {"on_each_member's_sign": {"agree": 5, "disagree": 0}, "on_each_pair's_order": {"agree": 10, "disagree": 0}}, "r²SCAN against r²SCAN+rVV10": {"on_each_member's_sign": {"agree": 5, "disagree": 0}, "on_each_pair's_order": {"agree": 10, "disagree": 0}, "mean_difference": -23.4, "mean_absolute_difference_as_percent_of_the_mean_size": 2.8, "mean_absolute_difference_in_changes_between_members_as_percent_of_their_mean_size": 2.5}, "PBEsol against r²SCAN+rVV10": {"on_each_member's_sign": {"agree": 5, "disagree": 0}, "on_each_pair's_order": {"agree": 10, "disagree": 0}, "mean_difference": -9.98, "mean_absolute_difference_as_percent_of_the_mean_size": 1.2, "mean_absolute_difference_in_changes_between_members_as_percent_of_their_mean_size": 5.3}, "LDA against r²SCAN+rVV10": {"on_each_member's_sign": {"agree": 5, "disagree": 0}, "on_each_pair's_order": {"agree": 10, "disagree": 0}, "mean_difference": 40.0, "mean_absolute_difference_as_percent_of_the_mean_size": 4.8, "mean_absolute_difference_in_changes_between_members_as_percent_of_their_mean_size": 10.6}, "HSE06 against r²SCAN+rVV10": {"on_each_member's_sign": {"agree": 5, "disagree": 0}, "on_each_pair's_order": {"agree": 10, "disagree": 0}, "mean_difference": -7.38, "mean_absolute_difference_as_percent_of_the_mean_size": 0.9, "mean_absolute_difference_in_changes_between_members_as_percent_of_their_mean_size": 5.6}}}, {"quantity": "the barrier to one step of the whole wall, in mJ/m²", "methods_and_checks": ["Plane-wave PAW DFT at 0 K in the DFT code. r²SCAN+rVV10, r²SCAN and PBEsol each have their own structures, and the LDA and HSE06 are single points on the first's, scaled to their own lattices. These barriers are for a periodic cell, and none has been checked against a measurement. In AlN eight defects' effects on one changed by 100% of their mean size, on average, in a cell of twice the area."], "members": [{"member": "−4%", "note": "In r²SCAN+rVV10: The band didn't fully converge, and the largest force at its top is 0.05 eV/Å. In r²SCAN: The band didn't fully converge, and the largest force at its top is 0.04 eV/Å. In PBEsol: The band didn't fully converge, and the largest force at its top is 0.03 eV/Å.", "r²SCAN+rVV10": 1762.0, "r²SCAN": 1752.5, "PBEsol": 1775.9, "LDA": 1868.7, "HSE06": 1873.4}, {"member": "−2%", "note": "In r²SCAN+rVV10: The band didn't fully converge, and the largest force at its top is 0.07 eV/Å. In r²SCAN: The band didn't fully converge, and the largest force at its top is 0.04 eV/Å. In PBEsol: The band didn't fully converge, and the largest force at its top is 0.06 eV/Å.", "r²SCAN+rVV10": 1675.4, "r²SCAN": 1668.5, "PBEsol": 1666.7, "LDA": 1748.4, "HSE06": 1771.5}, {"member": "0%", "note": "In r²SCAN+rVV10: The band didn't fully converge, and the largest force at its top is 0.05 eV/Å. In r²SCAN: The band didn't fully converge, and the largest force at its top is 0.05 eV/Å.", "r²SCAN+rVV10": 1618.4, "r²SCAN": 1614.5, "PBEsol": 1587.8, "LDA": 1662.1, "HSE06": 1700.5}, {"member": "+2%", "r²SCAN+rVV10": 1582.1, "r²SCAN": 1581.6, "PBEsol": 1532.6, "LDA": 1599.1, "HSE06": 1652.8}, {"member": "+4%", "note": "In PBEsol: The band didn't fully converge, and the largest force at its top is 0.03 eV/Å.", "r²SCAN+rVV10": 1561.4, "r²SCAN": 1563.5, "PBEsol": 1494.2, "LDA": 1554.4, "HSE06": 1622.8}], "agreement": {"margin": 2.0, "all methods": {"on_each_member's_sign": {"agree": 5, "disagree": 0}, "on_each_pair's_order": {"agree": 10, "disagree": 0}}, "r²SCAN against r²SCAN+rVV10": {"on_each_member's_sign": {"agree": 5, "disagree": 0}, "on_each_pair's_order": {"agree": 10, "disagree": 0}, "mean_difference": -3.74, "mean_absolute_difference_as_percent_of_the_mean_size": 0.3, "mean_absolute_difference_in_changes_between_members_as_percent_of_their_mean_size": 6.0}, "PBEsol against r²SCAN+rVV10": {"on_each_member's_sign": {"agree": 5, "disagree": 0}, "on_each_pair's_order": {"agree": 10, "disagree": 0}, "mean_difference": -28.4, "mean_absolute_difference_as_percent_of_the_mean_size": 2.1, "mean_absolute_difference_in_changes_between_members_as_percent_of_their_mean_size": 41.1}, "LDA against r²SCAN+rVV10": {"on_each_member's_sign": {"agree": 5, "disagree": 0}, "on_each_pair's_order": {"agree": 10, "disagree": 0}, "mean_difference": 46.7, "mean_absolute_difference_as_percent_of_the_mean_size": 3.0, "mean_absolute_difference_in_changes_between_members_as_percent_of_their_mean_size": 57.3}, "HSE06 against r²SCAN+rVV10": {"on_each_member's_sign": {"agree": 5, "disagree": 0}, "on_each_pair's_order": {"agree": 10, "disagree": 0}, "mean_difference": 84.3, "mean_absolute_difference_as_percent_of_the_mean_size": 5.1, "mean_absolute_difference_in_changes_between_members_as_percent_of_their_mean_size": 25.4}}}]}